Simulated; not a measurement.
{"property": "segregation of a dopant, solute or vacancy to a planar fault", "host": "RhAl", "host_structure": "B2", "fault": "antiphase boundary on (1 1 0), with a shift of 1/2[1 -1 1]", "guest": "a vacancy of Al", "series": ["Guests on sites of Al at the antiphase boundary on (1 1 0), with a shift of 1/2[1 -1 1] in B2 RhAl"], "definition": "A segregation energy is that of the cell with the guest at a site, less that with it at the reference, 11.6 Å from the fault's middle. A negative one means that the fault binds the guest. As the clean fault relaxed, its two sides moved 0.8 Å sideways from the ideal structure's.", "method": "r²SCAN, with plane waves and PAW, in a fixed periodic cell of 132 sites, in which the faults lie 23 Å apart and the guest 8.4 Å from its images. The learned potential PET-MAD, which knows no charge, relaxed 15 starts, with the guest or its neighbours pushed off each site. r²SCAN relaxed every atom, from each ideal site, keeping each start's symmetry. The plane waves faded out smoothly about a cutoff of 450 eV, with Gaussian smearing of 0.2 eV, and energies are taken to zero width. It was relaxed on 3×3×1 k-points, and its energy is on 9×8×2. The DFT code's search for lower electronic states ran on each final structure, on the coarser mesh, and included magnetic ones. PBEsol and RPBE repeated the main sites as single points on r²SCAN's structures, at 360 and 360 eV. The structures were scaled by 0.998 for PBEsol and 1.014 for RPBE, which brings the pure host to that functional's own volume. There is no spin–orbit coupling, and no vibration or temperature. Neighbours are listed out to 3.15 Å, or to 1.22 times the nearest one's distance if that is more.", "known_errors": "These segregation energies haven't been checked against measurements. Wider or longer cells, or denser k-meshes, moved the energies of ten substitutional solutes in nonmagnetic elemental metals by 0.005 eV (5%) on average, and at most by 0.02. Larger cells weren't tried in compounds. A search with three times the starts and no symmetry changed one of 13 cases drawn at random, none of them an interstitial, by over 0.01 eV. That was Ni in TiN, by 0.06, which can leave its site in several directions. A metal's expansion is an estimate, corrected by the finer mesh's stress and a guessed stiffness, and can differ by 0.05 Å from its relaxed structure's.", "doubts": ["Some of these results are doubtful; see the notes after them."], "segregation_energy_on_the_site_nearest_the_fault's_middle_eV": {"r2SCAN": 1.183, "PBEsol": 1.156, "RPBE": 1.086}, "agreement": "The methods agree on the sign. They span 0.097, or 8% of their mean size.", "lowest_site_near_the_fault": {"height_ang": 5.31, "segregation_energy_eV": {"r2SCAN": 0.5, "PBEsol": 0.475, "RPBE": 0.455}}, "sites": [{"height_ang": 1.07, "segregation_energy_eV": {"r2SCAN": 1.183, "PBEsol": 1.156, "RPBE": 1.086}, "r2SCAN": {"without_the_guest": {"neighbours_ang": "1 Rh at 2.560, 2 Rh at 2.568, 2 Rh at 2.594, 2 Rh at 2.648, 2 Al at 2.847, 1 Al at 2.946, 2 Al at 2.979, 1 Al at 3.026", "bader_charge_e": 2.0}, "neighbours_ang": "1 Rh at 2.564, 2 Rh at 2.586, 2 Rh at 2.601, 2 Rh at 2.652, 2 Al at 2.790, 1 Al at 2.884, 2 Al at 2.944, 1 Al at 2.983", "segregation_on_the_coarser_mesh_eV": 1.164}}, {"height_ang": 3.18, "segregation_energy_eV": {"r2SCAN": 0.999, "PBEsol": 0.951, "RPBE": 0.905}, "r2SCAN": {"without_the_guest": {"neighbours_ang": "2 Rh at 2.518, 4 Rh at 2.580, 2 Rh at 2.621, 1 Al at 2.946, 2 Al at 2.979, 1 Al at 2.987, 1 Al at 3.003, 1 Al at 3.026", "bader_charge_e": 2.14}, "neighbours_ang": "2 Rh at 2.484, 2 Rh at 2.572, 2 Rh at 2.594, 2 Rh at 2.622, 1 Al at 2.893, 1 Al at 2.928, 2 Al at 2.934, 1 Al at 2.949, 1 Al at 2.993", "segregation_on_the_coarser_mesh_eV": 0.978}}, {"height_ang": 5.31, "segregation_energy_eV": {"r2SCAN": 0.5, "PBEsol": 0.475, "RPBE": 0.455}, "r2SCAN": {"without_the_guest": {"neighbours_ang": "2 Rh at 2.539, 4 Rh at 2.580, 2 Rh at 2.595, 3 Al at 2.979, 2 Al at 2.986, 1 Al at 3.003", "bader_charge_e": 2.15}, "neighbours_ang": "2 Rh at 2.532, 2 Rh at 2.582, 2 Rh at 2.593, 2 Rh at 2.598, 1 Al at 2.917, 3 Al at 2.928, 1 Al at 2.935, 1 Al at 2.948", "segregation_on_the_coarser_mesh_eV": 0.469}}, {"height_ang": 9.53, "segregation_energy_eV": {"r2SCAN": 0.043}, "r2SCAN": {"without_the_guest": {"neighbours_ang": "2 Rh at 2.570, 6 Rh at 2.580, 5 Al at 2.979, 1 Al at 2.984", "bader_charge_e": 2.15}, "neighbours_ang": "2 Rh at 2.571, 2 Rh at 2.583, 4 Rh at 2.591, 3 Al at 2.921, 3 Al at 2.924", "segregation_on_the_coarser_mesh_eV": 0.038}}, {"height_ang": 11.64, "role": "the reference", "stands_at_eV": 0.0, "r2SCAN": {"without_the_guest": {"neighbours_ang": "8 Rh at 2.579, 6 Al at 2.979", "bader_charge_e": 2.15}, "neighbours_ang": "4 Rh at 2.580, 4 Rh at 2.591, 6 Al at 2.921"}}], "relaxation_volume_at_the_reference_from_the_cell's_pressure_r2SCAN_ang3": -6.2, "clean_fault_r2SCAN": {"energy_mJ_per_m2": 744, "expansion_along_the_normal_ang": 0.2, "volume_for_each_site_ang3": 13.33}, "perfect_crystal_r2SCAN": {"space_group": "Pm-3m (221)", "unstrained_cell_to_which_the_indices_refer": {"a_ang": 2.979, "b_ang": 2.979, "c_ang": 2.979, "alpha": 90.0, "beta": 90.0, "gamma": 90.0}, "bulk_modulus_at_fixed_shape_and_sites_GPa": 213}, "structures_r2SCAN": {"about": "The atoms are those nearest the guest, in Å from it, with z along the fault's normal.", "cell_ang": [[0.0, 8.425, 0.0], [-8.936, 0.0, 0.0], [-1.489, 0.828, 23.366]], "at_a_height_of_1.07_ang": ["Rh 0.002 1.120 -2.306", "Rh 1.502 -2.101 0.072", "Rh -1.504 -2.103 0.073", "Rh -1.480 2.137 0.062", "Rh 1.480 2.137 0.062", "Rh 1.497 -0.068 2.187", "Rh -1.500 -0.068 2.189", "Al -1.466 -0.957 -2.170", "Al 1.468 -0.957 -2.174", "Al -0.001 1.997 2.080", "Al -2.942 0.000 0.012", "Al 2.945 0.000 0.011", "Al -0.001 -2.136 2.083", "Rh 0.001 -3.084 -2.297", "Rh -2.967 1.118 -2.291", "Rh 2.970 1.118 -2.293", "Al 2.965 2.041 2.099", "Al -2.966 2.041 2.098", "Al -0.001 -4.203 0.006", "Al -1.488 3.246 -2.218", "Al 1.489 3.246 -2.219", "Al -0.001 -0.077 4.224", "Al 2.972 -2.171 2.105", "Al -2.974 -2.171 2.106", "Rh 0.001 -0.919 -4.402", "Al -1.479 1.188 -4.324", "Al 1.481 1.188 -4.325"], "at_the_reference": ["Rh 1.491 0.000 2.104", "Rh -1.491 0.000 -2.104", "Rh -1.493 -0.001 2.105", "Rh 1.493 0.001 -2.105", "Rh 1.491 -2.119 0.000", "Rh 1.491 2.119 0.000", "Rh -1.491 -2.119 0.000", "Rh -1.491 2.119 0.000", "Al 0.001 -2.066 -2.063", "Al -0.001 2.066 2.063", "Al -0.001 -2.068 2.063", "Al 0.001 2.068 -2.063", "Al 2.923 0.000 0.000", "Al -2.923 0.000 0.000", "Al -0.001 -0.002 4.191", "Al 0.001 0.002 -4.191", "Al 2.965 2.100 2.090", "Al -2.965 -2.100 -2.090", "Al 2.965 -2.102 2.090", "Al 2.966 -2.100 -2.090", "Al -2.966 2.100 2.090", "Al -2.965 2.102 -2.090", "Al 2.966 2.102 -2.090", "Al -2.966 -2.102 2.090", "Al 0.000 4.213 0.000"]}, "notes_on_the_results": {"doubts": ["The two farthest sites differ by 0.043 eV, or 4% of the largest energy near the fault, so the reference is that uncertain."]}, "run_times": ["r²SCAN relaxation of the perfect crystal, in the DFT code (2 atoms): 13 s on 8 vCPUs (AMD EPYC).", "a search of a boundary's structures on the learned potential PET-MAD (22 atoms): 45 s on 16 vCPUs (AMD EPYC).", "r²SCAN relaxation of a fault, with single points of it and of the perfect crystal, in the DFT code (22 atoms): 514 s on 16 vCPUs (AMD EPYC).", "a search of a guest's sites and forms on the learned potential PET-MAD (132 atoms): 38 s on 16 vCPUs (AMD EPYC).", "r²SCAN runs of the wide cell without a guest, in the DFT code, 2 runs (132 atoms): 329 to 369 s each on 16 vCPUs (AMD EPYC, Intel Xeon 6975P-C).", "r²SCAN relaxation and single point of a guest at one site, in the DFT code, 5 runs (131 atoms): 841 to 3,320 s each on 16 vCPUs (AMD EPYC, AMD EPYC 9R45, Intel Xeon, Intel Xeon 6975P-C).", "PBEsol search for the perfect crystal's volume, in the DFT code (2 atoms): 5 s on 8 vCPUs (AMD EPYC).", "PBEsol single points on r²SCAN's structures, in the DFT code, 4 runs (131 atoms): 676 to 1,027 s each on 16 vCPUs (AMD EPYC 9755, Intel Xeon 6975P-C, Intel Xeon Platinum 8488C).", "RPBE search for the perfect crystal's volume, in the DFT code (2 atoms): 7 s on 8 vCPUs (AMD EPYC).", "RPBE single points on r²SCAN's structures, in the DFT code, 4 runs (131 atoms): 480 to 1,101 s each on 16 vCPUs (AMD EPYC 9755, Intel Xeon 6975P-C, Intel Xeon Platinum 8488C)."]}